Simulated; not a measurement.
{"reaction": "PtH2(MeCp)(CH3) + AlH3 → PtH3(MeCp) + AlH2(CH3)", "what": "Exchange of ligands in the gas: CH3 on Pt changes places with H on the Al of AlH3.", "abbreviations": {"MeCp": "methylcyclopentadienyl, C6H7"}, "about": "One reaction of two uncharged molecules in the gas. The first is a precursor for atomic layer or chemical vapour deposition, a fragment of one or the product of its earlier exchanges, and the other a co-reactant, etchant, by-product or radical that it may meet. Such reactions run where doses overlap, and are only analogues of those on a surface. The reaction was listed by rule, so the same pair may react faster in another way, and its molecules may never have been made. Each is taken as a monomer, though some, such as BH3 and many of Al's, dimerise. Formulas show which atoms are joined, and no multiple bonds.", "method": {"program": "PySCF 2.15.1, in Gaussian basis sets with density fitting. Elements beyond Kr have scalar-relativistic core potentials, and lighter ones no relativity.", "search": "The learned potential OrbMol-v2 searched each molecule's shapes, conformers and spins. It sought the path from random guesses with the bonds half made, and by drawing the free molecules together, and followed each saddle down on both sides. Isomers of one complex are taken to interconvert freely.", "structures": "The lowest few forms of each molecule and the lowest path's saddles were relaxed in ωB97X-D3(BJ), in def2-TZVP with def2-SVP on C and H. So were that path's intermediates, and the reactants' complex and the deepest one where the potential binds them by over 34 kJ/mol, in one whole spin. That functional also gave the harmonic vibrations (by finite differences), the dipoles, the Mayer bond orders and the Hirshfeld charges, whose free atoms are spherical, spin-restricted Hartree–Fock ones.", "energies": "Single points on those structures in def2-TZVPD, with no counterpoise correction. ωB97M-V is the main method, and each molecule has the spin that is lowest in it. Open shells are unrestricted, and so is a singlet saddle, pair's complex or molecule with a partly filled d shell, where ωB97X-D3(BJ) finds that lower. Those states were tested for stability only in that functional, from which the others start. The d⁰ molecules of Cr, Ru and Os were tested too, unless a doubt says otherwise, but are taken as open shells only where all four functionals prefer that by 8 kJ/mol or more, since exact exchange favours it. Other singlet molecules are restricted and untested. r²SCAN has no exact exchange, and usually puts barriers too low. Spin–orbit coupling is left out, but for the levels of free O, OH and halogen atoms, which are from separate first-order PBE0 runs in our DFT code.", "CCSD(T)": "On restricted Hartree–Fock orbitals with a frozen core, in def2-TZVPP, plus MP2's change on going to def2-QZVPP. It isn't extrapolated to a complete basis. Transition metals' outer s and p shells, and the d shells of Ga to Br and In to I, are correlated in these valence bases with no counterpoise correction, which overbinds their saddles and complexes (by up to 26 kJ/mol, or 39%, in a few tests in MP2).", "thermal_terms": "Ideal gases at 1 bar, of rigid rotors with unscaled harmonic vibrations, each in one conformer. The entropy of modes under about 100 cm⁻¹ is damped by Grimme's formula. All the methods share these terms.", "rates": "Transition-state theory from the free reactants over each saddle, with Eckart's tunnelling. That is in series with their meeting, as hard spheres 5 Å across, and with the products' parting, by detailed balance with such a meeting (or for a single product, with its falling apart at kT/h). They're forward rates, in the limit of high pressure, with any complex in a steady state. An error of 10 kJ/mol changes one eightfold at 300 °C. The shared entropies' error can be tenfold too, and isn't in the spread."}, "known_errors": ["Against measurements on small molecules, ωB97M-V missed three of our five marks. Its reaction enthalpies are off by 7 kJ/mol on average (8%) in 27 cases with no transition metal, which passed, and by 20 (24%) in 14 with one, which missed. Its 16 rates of abstraction are off threefold on average, which passed. Its 12 other rates are off twentyfold, and their changes between like cases by 106%, which missed. The worst are its only two of transition metals: Ti(NMe2)4 with NH3 is ten million times too slow, for no known reason, and Fe(CO)4 with H2, which changes spin, 20,000 times too fast. Its 20 activation energies are off by 7 kJ/mol (42%), which missed. In that order CCSD(T), which lacks that Ti case, is off by 6%, 16%, elevenfold, eightfold and 21%. Four more cases have no calculated rate. Nearly all the rates are of silanes and germanes, and none is of Mo, W, Ru, Rh or Ir, nor of an exchange between centres, a silylation, an addition to an oxo or a transfer of O.", "In 47 random cases with a rate, most of them small, a separate search from other random starts gave one over ten times higher in 1 (2%), by 300,000 times, and over ten times lower in 2.", "DFT refines only the potential's lowest saddle for a stage, unless that fails. "], "molecules": {"PtH2(MeCp)(CH3)": {"spin": "singlet", "reacting_bonds": ["Pt–C 2.06 Å, order 0.91"], "charges_e": ["Pt +0.34"], "dipole_D": 2.11, "symmetry_number": 1}, "AlH3": {"spin": "singlet", "reacting_bonds": ["Al–H 1.59 Å, order 0.95"], "charges_e": ["Al +0.49"], "dipole_D": 0.0, "symmetry_number": 6}, "PtH3(MeCp)": {"spin": "singlet", "reacting_bonds": ["Pt–H 1.55 Å, order 0.88"], "charges_e": ["Pt +0.25"], "dipole_D": 2.4, "symmetry_number": 1}, "AlH2(CH3)": {"spin": "singlet", "reacting_bonds": ["Al–C 1.95 Å, order 1.07"], "charges_e": ["Al +0.52"], "dipole_D": 0.82, "symmetry_number": 2}}, "reaction_enthalpy_at_298_K_kJ_mol": {"ωB97M-V": -69.6, "PW6B95-D3(BJ)": -65.8, "PBE0-D3(BJ)": -68.3, "r²SCAN-D4": -69.2, "CCSD(T)": -63.6, "range": "6.0 kJ/mol, 9% of their mean size", "signs": "agree"}, "of_which_zero_point_kJ_mol": 0.9, "reaction_entropy_at_298_K_J_mol_K": 29.6, "ωB97M-V_reaction_free_energy_at_1_bar_kJ_mol": {"100 °C": -80.6, "200 °C": -83.6, "300 °C": -86.6, "400 °C": -89.6}, "paths": [{"whole_spin": "singlet", "tries": 200, "path": "The lowest found. A lower one may exist.", "stages": [{"imaginary_mode_cm-1": "393i", "enthalpy_over_the_free_reactants_at_298_K_kJ_mol": {"ωB97M-V": 25.8, "PBE0-D3(BJ)": 12.3, "r²SCAN-D4": 9.2, "range": "16.6 kJ/mol, 105% of their mean size", "signs": "agree"}, "of_which_zero_point_kJ_mol": 6.9, "entropy_at_298_K_J_mol_K": -152.5, "parting": ["Pt–C 2.12 Å, order 0.74", "Al–H 1.61 Å, order 0.81"], "forming": ["Pt–H 2.33 Å, order 0.09", "Al–C 2.40 Å, order 0.30"], "other_bonds_between_the_two": ["Pt–Al 2.68 Å, order 0.31"], "charge_on_the_first_reactants_atoms_e": 0.26, "structure_Å": "Pt 0.00 0.00 0.00; C 1.22 -1.59 0.69; H 1.36 -2.35 -0.09; H 1.04 -2.13 1.65; H 2.18 -1.09 0.88; C -1.54 1.52 3.08; H -0.86 1.73 3.91; H -1.83 0.45 3.12; H -2.46 2.11 3.22; C -0.92 1.82 1.75; C 0.51 1.82 1.47; H 1.30 1.73 2.22; C 0.70 2.16 0.11; H 1.66 2.35 -0.39; C -0.59 2.12 -0.52; H -0.81 2.40 -1.55; C -1.57 2.01 0.54; H -2.65 1.97 0.39; H 0.95 -0.13 -1.19; H -0.71 -1.03 -0.91; Al -1.02 -2.00 1.45; H -1.31 -3.26 0.54; H -0.69 -2.22 3.00; H -1.88 -0.66 1.21"}, {"saddle_between": "an intermediate with both the old and the new bonds and the products' complex, by descents on the potential, whose saddle is like this one", "imaginary_mode_cm-1": "169i", "enthalpy_over_the_free_reactants_at_298_K_kJ_mol": {"ωB97M-V": -17.9, "PW6B95-D3(BJ)": -29.0, "PBE0-D3(BJ)": -41.4, "r²SCAN-D4": -52.2, "range": "34.3 kJ/mol, 98% of their mean size", "signs": "agree"}, "of_which_zero_point_kJ_mol": 7.1, "entropy_at_298_K_J_mol_K": -154.1, "parting": ["Pt–C 2.35 Å, order 0.31", "Al–H 2.13 Å, order 0.15"], "forming": ["Pt–H 1.57 Å, order 0.74", "Al–C 2.08 Å, order 0.72"], "other_bonds_between_the_two": ["Pt–Al 2.46 Å, order 0.47", "H–Al 2.01 Å, order 0.16", "H–Al 2.14 Å, order 0.15"], "charge_on_the_first_reactants_atoms_e": 0.06, "structure_Å": "Pt 0.00 0.00 0.00; C -1.91 -1.25 -0.58; H -1.48 -1.87 -1.38; H -2.58 -0.49 -1.00; H -2.61 -1.97 -0.07; C -2.27 2.00 -2.59; H -3.10 1.55 -2.02; H -2.06 2.99 -2.15; H -2.63 2.15 -3.62; C -1.06 1.12 -2.57; C 0.12 1.35 -1.80; H 0.43 2.34 -1.45; C 1.01 0.22 -2.02; H 2.09 0.21 -1.85; C 0.33 -0.66 -2.91; H 0.71 -1.62 -3.25; C -0.91 -0.10 -3.25; H -1.68 -0.58 -3.87; H 1.24 0.82 0.45; H -0.62 0.63 1.29; Al -1.48 -1.32 1.46; H -2.57 -0.55 2.31; H -0.98 -2.75 1.95; H 0.59 -1.04 1.03"}], "lowest_complexes_found": [{"what": "the products' complex", "enthalpy_over_the_free_reactants_at_298_K_kJ_mol": {"ωB97M-V": -123.5, "PW6B95-D3(BJ)": -124.1, "PBE0-D3(BJ)": -129.2, "r²SCAN-D4": -128.3, "range": "5.7 kJ/mol, 5% of their mean size", "signs": "agree"}, "entropy_at_298_K_J_mol_K": -142.9, "parting": ["Pt–C 3.84 Å, order 0.00", "Al–H 3.66 Å, order 0.00"], "forming": ["Pt–H 1.56 Å, order 0.83", "Al–C 1.96 Å, order 1.07"], "other_bonds_between_the_two": ["Pt–Al 2.75 Å, order 0.35"], "charge_on_the_first_reactants_atoms_e": 0.16}, {"what": "the reactants' complex", "enthalpy_over_the_free_reactants_at_298_K_kJ_mol": {"ωB97M-V": -57.0, "PW6B95-D3(BJ)": -63.8, "PBE0-D3(BJ)": -64.2, "r²SCAN-D4": -62.8, "range": "7.2 kJ/mol, 12% of their mean size", "signs": "agree"}, "entropy_at_298_K_J_mol_K": -152.9, "parting": ["Pt–C 2.07 Å, order 0.90", "Al–H 1.60 Å, order 0.91"], "forming": ["Pt–H 3.30 Å, order 0.02", "Al–C 3.08 Å, order 0.04"], "other_bonds_between_the_two": ["Pt–Al 2.76 Å, order 0.34", "H–Al 2.08 Å, order 0.17"], "charge_on_the_first_reactants_atoms_e": 0.35}, {"what": "an intermediate with both the old and the new bonds", "enthalpy_over_the_free_reactants_at_298_K_kJ_mol": {"ωB97M-V": -20.1, "PW6B95-D3(BJ)": -28.9, "PBE0-D3(BJ)": -41.7, "r²SCAN-D4": -52.0, "range": "31.9 kJ/mol, 89% of their mean size", "signs": "agree"}, "entropy_at_298_K_J_mol_K": -146.0, "parting": ["Pt–C 2.34 Å, order 0.35", "Al–H 1.87 Å, order 0.30"], "forming": ["Pt–H 1.63 Å, order 0.56", "Al–C 2.09 Å, order 0.71"], "other_bonds_between_the_two": ["Pt–Al 2.49 Å, order 0.44", "H–Al 2.02 Å, order 0.14"], "charge_on_the_first_reactants_atoms_e": 0.1}]}], "rates": {"°C": [100, 200, 300, 400], "log10_rate_constant_cm3_per_molecule_and_s": {"ωB97M-V": [-18.0, -17.0, -16.4, -15.9], "PBE0-D3(BJ)": [-16.1, -15.6, -15.2, -14.9], "r²SCAN-D4": [-15.6, -15.2, -14.9, -14.6], "range": [2.4, 1.8, 1.5, 1.3]}, "ωB97M-V_log10_chance_per_collision": [-8.6, -7.7, -7.1, -6.7], "ωB97M-V_limited_at_300_°C_by": "a saddle", "ωB97M-V_tunnelling_factor_at_the_highest_saddle": [1.1, 1.1, 1.0, 1.0]}, "doubts": ["Some of these results are doubtful; see the notes after them."], "notes_on_the_results": {"doubts": ["The singlet saddle didn't converge in PW6B95-D3(BJ).", "On the potential the singlet saddle's descent towards the products stops in a strained form, about 82 kJ/mol over them. The way between the two wasn't sought, so the barrier may be higher."]}, "run_times": ["search over shapes, conformers and spins, with the learned potential OrbMol-v2, 4 runs (4 to 20 atoms): 13 to 82 s each on 4 vCPUs (AMD EPYC, Intel Xeon).", "ωB97X-D3(BJ) relaxations and vibrations, and single points in four functionals, in PySCF, 2 runs (17 to 20 atoms): 1,344 to 2,024 s each on 8 vCPUs (AMD EPYC).", "ωB97X-D3(BJ) relaxations and vibrations, and single points in four functionals, in PySCF, 2 runs (4 to 7 atoms): 15 to 45 s each on 4 vCPUs (AMD EPYC).", "search for a reaction's path, with the learned potential OrbMol-v2, 2 runs (24 atoms): 1,061 to 1,654 s each on 16 vCPUs (AMD EPYC).", "ωB97X-D3(BJ) saddle search and vibrations, and single points in four functionals, in PySCF, 2 runs (24 atoms): 3,084 to 6,195 s each on 8 vCPUs (AMD EPYC).", "ωB97X-D3(BJ) relaxation of a complex, its vibrations, and single points in four functionals, in PySCF, 3 runs (24 atoms): 2,121 to 4,331 s each on 8 vCPUs (AMD EPYC).", "CCSD(T) in a triple-zeta basis, and MP2 in that and a quadruple-zeta one, in PySCF, 2 runs (17 to 20 atoms): 3,947 to 4,387 s each on 32 vCPUs (AMD EPYC, Intel Xeon).", "CCSD(T) in a triple-zeta basis, and MP2 in that and a quadruple-zeta one, in PySCF, 2 runs (4 to 7 atoms): 7 to 32 s each on 4 vCPUs (AMD EPYC)."]}